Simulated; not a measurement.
{"material": "P6₃/mmc V₂AlC(0001) on P-31m InSiTe₃(0001)", "family": "metals on semiconductors and insulators", "design": {"substrate": "InSiTe3", "film": "V2AlC", "fit": 1}, "method": "One abrupt interface between two stoichiometric slabs in vacuum, at 0 K, with the film strained to the substrate. Indices are on the axes of each space group's standard setting. Each crystal was relaxed beforehand in r²SCAN+rVV10 in VASP. The learned potential PET-MAD ranked its faces and endings, and with D3 chose the arrangement, and but for magnetic metals and some other magnets set the film's thinning and inner displacements and each slab's far face, which DFT holds as they are. r²SCAN+rVV10 in our DFT code (PAW, 480 eV, dipole correction) relaxed up to 6 Å on each side of the interface, and the same atoms of each slab alone, for up to three pairs of endings. The values are those of the pair with the highest work of separation less the cost of its two cuts, which is the potential's. Band edges are those of the unstrained bulk crystals in HSE06, plus any spin–orbit shift from r²SCAN in VASP, lined up by the atoms' potentials in each slab's middle, and followed to the interface along any field there.", "check_against_measurements": {"summary": "The barriers were compared with published measurements on 249 pairs, whatever face was measured and with a pair's two barriers related by its measured gap, and were 0.45 eV off for electrons and 0.53 for holes (root mean square), with the largest misses on wide gaps. Their differences between two substrates under one metal beat predicting none, though for electrons only narrowly without the gaps of over 5 eV, but those between two metals on one substrate didn't: they were 0.44 eV off against 0.38, though 70% of those measured at 0.2 eV or more had the right sign. The works were compared with those of 62 pairs, mostly from liquid drops on ceramics or glass and then raised by 28% (the median by which the solid metals' calculated surface energies exceed their liquids' measured surface tensions), and were 0.76 J/m² too high on average, most of all on nitrides, SiC and diamond, and their differences were worse than predicting none (1.04 against 0.54 J/m²). The dipole is unchecked. Where two metals' barriers were calculated to differ by 0.65 eV or more, the measured difference was typically a third of that, so a ranking of metals is the calculation's, and may not hold in real contacts. The 25 electron barriers that were calculated at 0.6 eV or less, with 1.5 eV or more for holes, were 0.5 eV too low on average. About a fifth of the library was added after this comparison: most of its magnets, ordered alloys and semimetals, every crystal of over 24 atoms, and those with Pr, Nd or a noble gas. Eleven electron barriers with those metals, seven of them Cr's, were then 0.77 eV off, or 0.43 without Cr on BN, which was 2.2 eV too low. Three more were stopped unfinished.", "properties": {"electron barrier": {"bar": "missed, with an error in a change of substrate of 0.63 eV, against a bar of 0.40 and 1.31 for predicting no change", "least_change_taken_as_resolved": "0.65 eV"}, "hole barrier": {"bar": "missed, with an error in a change of substrate of 0.80 eV, against a bar of 0.40 and 1.71 for predicting no change", "least_change_taken_as_resolved": "0.8 eV"}}, "failed": {"a barrier's change between two metals on one substrate": "an error of 0.44 eV, against a bar of 0.40 and 0.38 for predicting no change", "work of separation": "an error in a change of 1.04 J/m², against a bar of 0.45 and 0.54 for predicting no change"}}, "warnings": ["Nothing tests whether the two crystals would react, or whether this interface could be grown. Other faces, endings or oxygen contents can give very different values."], "caution": "Some of these results are doubtful; see the notes after them.", "substrate": {"formula": "InSiTe3", "space_group": "P-31m", "lattice_lengths_A": [7.08, 7.08, 7.206], "face": "(0001)", "cells_in_the_ending": 1, "outer_planes_before_relaxing": "Te₃, Si at 0.7 Å, In₂ at 1.9 Å", "hse06_gap_eV": 0.87, "r2scan_rvv10_gap_without_spin_orbit_coupling_eV": 0.67, "spin_orbit_coupling_included": true, "bare_ionisation_energy_eV": 5.45, "bare_electron_affinity_eV": 4.57}, "film": {"formula": "V2AlC", "space_group": "P6_3/mmc", "lattice_lengths_A": [2.88, 2.88, 13.097], "face": "(0001)", "cells_in_the_ending": 1, "outer_planes_before_relaxing": "V, C at 1.1 Å, V at 2.3 Å", "note": "The lattice lengths are the unstrained crystal's, and the bare levels the strained film's.", "bare_work_function_eV": 5.01}, "fit": "19 cells of V₂AlC(0001) on 3 of InSiTe₃(0001), with [8-1-70] along [1-100], in 130.2 Å² and 272 atoms; the film is strained by −2.3% and −2.3% in the plane and +1.3% along its normal", "values": {"electron_barrier_eV": -0.0, "hole_barrier_eV": 0.87, "work_of_separation_J_per_m2": 2.63, "shortest_distance_across_A": 2.42, "interface_dipole_eV": 0.44}, "standard_errors": {"electron_barrier_eV": 0.2, "hole_barrier_eV": 0.2, "interface_dipole_eV": 0.2}, "definitions": {"electron_barrier_eV": "The substrate's conduction edge less the Fermi level.", "hole_barrier_eV": "The Fermi level less the substrate's valence edge.", "work_of_separation_J_per_m2": "The energy to part the interface into two relaxed slabs, with the film still strained.", "shortest_distance_across_A": "The shortest distance between an atom of the substrate and one of the film.", "interface_dipole_eV": "How far joining raises the film's levels against the substrate's, from where a common vacuum level puts them.", "standard_errors": "Rough allowances for tied endings, a field in a slab, charge in r²SCAN's bands or a semimetal's gap on the k-mesh. They aren't statistical, and leave out the method's own error."}, "search": ["the learned potential PET-MAD, with D3's dispersion, relaxed 32 placings of 2 pairs of endings, and has a work of separation of 2.92 J/m² for this one", "InSiTe₃ ends, before relaxing and in one cell of its face, in Te₃, Si at 0.7 Å, In₂ at 1.9 Å", "V₂AlC ends, before relaxing and in one cell of its face, in V, C at 1.1 Å, V at 2.3 Å"], "other_endings": [], "bonding": "shortest distance across 2.42 Å (V–Si, the film's atom first); contacts within 1.17 times their covalent radii and 0.7 Å of both atoms' shortest: V–Si 6.9 per nm² at 2.42–2.65 Å, V–Te 20.7 per nm² at 2.52–2.99 Å", "structure": {"cell_A": [[0.0, 12.263, 0.0], [-10.62, -6.131, 0.0], [0.0, 0.0, 51.84]], "symbols": "Te Te Te Si In In Si Te Te Te Te Te Te Si In In Si Te Te Te Te Te Te Si In In Si Te Te Te Te Te Te Si In In Si Te Te Te Te Te Te Si In In Si Te Te Te Te Te Te Si In In Si Te Te Te Te Te Te Si In In Si Te Te Te Te Te Te Si In In Si Te Te Te Te Te Te Si In In Si Te Te Te Te Te Te Si In In Si Te Te Te Te Te Te Si In In Si Te Te Te Te Te Te Si In In Si Te Te Te Al V C V Al V C V Al V C V Al V C V Al V C V Al V C V Al V C V Al V C V Al V C V Al V C V Al V C V Al V C V Al V C V Al V C V Al V C V Al V C V Al V C V Al V C V Al V C V Al V C V Al V C V Al V C V Al V C V Al V C V Al V C V Al V C V Al V C V Al V C V Al V C V Al V C V Al V C V Al V C V Al V C V Al V C V Al V C V Al V C V Al V C V Al V C V", "substrate_atoms": 120, "positions_from_the_learned_potential_A": [[-9.42, 4.05, 6.69], [-5.88, 2.07, 6.69], [-5.94, 6.13, 6.69], [-7.08, -0.01, 7.43], [-7.08, 4.09, 8.58], [-3.54, 2.05, 8.58], [-7.08, 0.0, 9.73], [-8.28, 2.08, 10.47], [-4.74, 4.05, 10.47], [-8.22, 6.13, 10.47], [-9.42, 4.05, 13.88], [-5.88, 2.08, 13.88], [-5.94, 6.13, 13.88], [-7.08, 0.0, 14.62], [-7.08, 4.09, 15.78], [-3.54, 2.04, 15.78], [-7.08, 0.0, 16.94], [-8.28, 2.08, 17.68], [-4.74, 4.05, 17.68], [-8.22, 6.13, 17.68], [-9.42, 4.05, 21.09], [-5.88, 2.08, 21.09], [-5.94, 6.13, 21.09], [-7.08, 0.0, 21.83], [-7.08, 4.09, 22.99], [-3.54, 2.04, 22.99], [-7.08, 0.0, 24.14], [-8.28, 2.08, 24.88], [-4.74, 4.05, 24.88], [-8.22, 6.13, 24.88], [-9.53, 4.2, 28.22], [-5.98, 1.76, 28.28], [-5.67, 6.08, 28.05], [-7.12, -0.17, 29.58], [-7.05, 4.04, 29.61], [-3.53, 2.04, 29.74], [-7.34, -0.65, 31.99], [-8.26, 2.29, 31.85], [-4.92, 3.65, 31.91], [-7.19, 6.15, 31.72], [-2.34, 4.05, 6.69], [-9.42, -4.06, 6.69], [-9.48, -0.01, 6.69], [-0.0, 12.26, 7.43], [-10.62, -2.04, 8.58], [-7.08, -4.09, 8.58], [-10.62, 6.13, 9.73], [-1.2, 2.08, 10.47], [-8.28, -2.08, 10.47], [-1.14, 6.13, 10.47], [-2.34, 4.05, 13.88], [-9.42, -4.05, 13.88], [-9.48, -0.0, 13.88], [0.0, 0.0, 14.62], [-10.62, -2.04, 15.78], [-7.08, -4.09, 15.78], [0.0, 0.0, 16.94], [-1.2, 2.08, 17.68], [-8.28, -2.08, 17.68], [-1.14, 6.13, 17.68], [-2.34, 4.05, 21.09], [-9.42, -4.05, 21.09], [-9.48, -0.0, 21.09], [0.0, 0.0, 21.83], [-10.62, -2.04, 22.99], [-7.08, -4.09, 22.99], [0.0, 0.0, 24.14], [-1.2, 2.08, 24.88], [-8.28, -2.08, 24.88], [-1.14, 6.13, 24.88], [-2.53, 4.29, 28.27], [-9.57, -4.26, 28.05], [-9.27, 0.02, 28.22], [-10.44, 6.15, 29.59], [-0.03, 4.1, 29.61], [-7.06, 8.17, 29.37], [-9.91, 6.2, 31.99], [-1.44, 2.43, 31.91], [-8.76, -2.98, 31.71], [-0.93, 6.01, 31.86], [-5.88, -2.08, 6.69], [-2.34, 8.2, 6.69], [-2.4, -0.01, 6.69], [-3.54, 6.13, 7.43], [-3.54, 10.22, 8.58], [-10.62, 2.05, 8.58], [-3.54, 6.13, 9.73], [-4.74, 8.21, 10.47], [-1.2, 10.19, 10.47], [-4.68, -0.0, 10.47], [-5.88, -2.08, 13.88], [-2.34, 8.21, 13.88], [-2.4, -0.0, 13.88], [-3.54, 6.13, 14.62], [-3.54, 10.22, 15.78], [-10.62, 2.04, 15.78], [-3.54, 6.13, 16.94], [-4.74, 8.21, 17.68], [-1.2, 10.19, 17.68], [-4.68, -0.0, 17.68], [-5.88, -2.08, 21.09], [-2.34, 8.21, 21.09], [-2.4, -0.0, 21.09], [-3.54, 6.13, 21.83], [-3.54, 10.22, 22.99], [-10.62, 2.04, 22.99], [-3.54, 6.13, 24.14], [-4.74, 8.21, 24.88], [-1.2, 10.19, 24.88], [-4.68, -0.0, 24.88], [-5.95, -1.85, 28.04], [-2.39, 8.02, 28.23], [-2.06, 0.05, 28.28], [-3.63, 6.24, 29.59], [-3.49, 10.24, 29.61], [-10.6, 2.03, 29.89], [-3.95, 6.68, 31.99], [-5.24, 9.07, 31.72], [-1.38, 10.06, 31.86], [-4.23, 0.02, 31.91], [-6.88, 6.55, 45.15], [-7.07, 8.16, 42.94], [-5.58, 7.52, 41.8], [-6.88, 6.55, 40.64], [-7.07, 8.16, 38.47], [-6.88, 6.57, 36.23], [-5.58, 7.5, 35.03], [-7.07, 8.16, 33.9], [-7.44, -0.87, 45.15], [-7.63, 0.74, 42.94], [-6.14, 0.09, 41.8], [-7.44, -0.87, 40.64], [-7.63, 0.74, 38.47], [-7.41, -0.91, 36.28], [-6.13, 0.1, 35.14], [-7.64, 0.74, 34.03], [-8.56, -3.46, 45.15], [-8.74, -1.84, 42.94], [-7.26, -2.49, 41.8], [-8.56, -3.46, 40.64], [-8.75, -1.84, 38.47], [-8.54, -3.47, 36.23], [-7.24, -2.48, 35.04], [-8.73, -1.79, 34.02], [-9.68, 6.23, 45.15], [-9.86, -4.43, 42.94], [-8.37, 7.19, 41.8], [-9.68, 6.23, 40.64], [-9.86, -4.43, 38.47], [-9.66, 6.27, 36.28], [-8.39, 7.2, 35.03], [-9.94, -4.39, 33.89], [-8.0, 3.97, 45.15], [-8.19, 5.58, 42.94], [-6.7, 4.93, 41.8], [-8.0, 3.97, 40.64], [-8.19, 5.58, 38.47], [-7.99, 4.0, 36.32], [-6.71, 4.92, 35.1], [-8.24, 5.57, 34.02], [-9.12, 1.38, 45.15], [-9.3, 3.0, 42.94], [-7.81, 2.35, 41.8], [-9.12, 1.39, 40.64], [-9.3, 3.0, 38.47], [-9.1, 1.38, 36.36], [-7.83, 2.36, 35.22], [-9.32, 2.99, 34.09], [-10.23, -1.2, 45.15], [-10.42, 0.42, 42.94], [-8.93, -0.23, 41.8], [-10.24, -1.2, 40.64], [-10.42, 0.41, 38.47], [-10.21, -1.22, 36.32], [-8.92, -0.22, 35.19], [-10.42, 0.43, 34.1], [-0.73, 2.35, 45.15], [-0.92, 3.97, 42.94], [-10.05, -2.81, 41.8], [-0.73, 2.35, 40.64], [-0.92, 3.96, 38.47], [-0.69, 2.35, 36.31], [-10.05, -2.79, 35.1], [-0.95, 4.01, 34.02], [-1.85, -0.23, 45.15], [-2.04, 1.38, 42.94], [-0.55, 0.74, 41.8], [-1.85, -0.23, 40.64], [-2.04, 1.38, 38.47], [-1.85, -0.24, 36.33], [-0.56, 0.74, 35.14], [-2.09, 1.35, 34.1], [-2.97, 9.45, 45.15], [-3.16, -1.2, 42.94], [-1.67, 10.42, 41.8], [-2.97, 9.45, 40.64], [-3.16, -1.2, 38.47], [-3.0, 9.44, 36.32], [-1.66, 10.4, 35.22], [-3.1, -1.19, 34.02], [-0.17, 9.78, 45.15], [-0.36, 11.39, 42.94], [-9.49, 4.61, 41.8], [-0.17, 9.78, 40.64], [-0.36, 11.39, 38.47], [-0.17, 9.79, 36.36], [-9.51, 4.62, 35.19], [-0.36, 11.37, 34.03], [-1.29, 7.19, 45.15], [-1.48, 8.81, 42.94], [-10.61, 2.03, 41.8], [-1.29, 7.19, 40.64], [-1.48, 8.8, 38.47], [-1.31, 7.19, 36.36], [-10.61, 2.03, 35.24], [-1.46, 8.8, 34.1], [-2.41, 4.61, 45.15], [-2.6, 6.22, 42.94], [-1.11, 5.58, 41.8], [-2.41, 4.61, 40.64], [-2.6, 6.22, 38.47], [-2.4, 4.62, 36.33], [-1.09, 5.59, 35.22], [-2.58, 6.24, 34.03], [-3.53, 2.03, 45.15], [-3.71, 3.64, 42.94], [-2.22, 3.0, 41.8], [-3.53, 2.03, 40.64], [-3.72, 3.64, 38.47], [-3.53, 2.03, 36.36], [-2.19, 2.98, 35.22], [-3.66, 3.62, 34.1], [-4.65, -0.55, 45.15], [-4.83, 1.06, 42.94], [-3.34, 0.42, 41.8], [-4.65, -0.55, 40.64], [-4.83, 1.06, 38.47], [-4.67, -0.59, 36.31], [-3.37, 0.4, 35.22], [-4.84, 1.12, 34.09], [-5.76, -3.13, 45.15], [-5.95, -1.52, 42.94], [-4.46, -2.16, 41.8], [-5.76, -3.13, 40.64], [-5.95, -1.52, 38.47], [-5.78, -3.14, 36.23], [-4.44, -2.17, 35.1], [-5.88, -1.47, 33.89], [-4.09, 6.87, 45.15], [-4.27, 8.48, 42.94], [-2.78, 7.84, 41.8], [-4.09, 6.87, 40.64], [-4.27, 8.48, 38.47], [-4.13, 6.86, 36.28], [-2.78, 7.82, 35.19], [-4.23, 8.44, 34.02], [-5.2, 4.29, 45.15], [-5.39, 5.9, 42.94], [-3.9, 5.26, 41.8], [-5.21, 4.29, 40.64], [-5.39, 5.9, 38.47], [-5.23, 4.33, 36.31], [-3.9, 5.25, 35.14], [-5.38, 5.82, 33.89], [-6.32, 1.71, 45.15], [-6.51, 3.32, 42.94], [-5.02, 2.68, 41.8], [-6.32, 1.71, 40.64], [-6.51, 3.32, 38.47], [-6.34, 1.71, 36.33], [-5.02, 2.71, 35.22], [-6.53, 3.27, 34.02]], "relaxed_positions_A": [[-9.42, 4.05, 6.69], [-5.88, 2.07, 6.69], [-5.94, 6.13, 6.69], [-7.08, -0.01, 7.43], [-7.08, 4.09, 8.58], [-3.54, 2.05, 8.58], [-7.08, 0.0, 9.73], [-8.28, 2.08, 10.47], [-4.74, 4.05, 10.47], [-8.22, 6.13, 10.47], [-9.42, 4.05, 13.88], [-5.88, 2.08, 13.88], [-5.94, 6.13, 13.88], [-7.08, 0.0, 14.62], [-7.08, 4.09, 15.78], [-3.54, 2.04, 15.78], [-7.08, 0.0, 16.94], [-8.28, 2.08, 17.68], [-4.74, 4.05, 17.68], [-8.22, 6.13, 17.68], [-9.42, 4.05, 21.09], [-5.88, 2.08, 21.09], [-5.94, 6.13, 21.09], [-7.08, 0.0, 21.83], [-7.08, 4.09, 22.99], [-3.54, 2.04, 22.99], [-7.08, 0.0, 24.14], [-8.28, 2.08, 24.88], [-4.74, 4.05, 24.88], [-8.22, 6.13, 24.88], [-9.51, 4.16, 28.3], [-6.01, 1.78, 28.37], [-5.64, 6.1, 28.06], [-7.16, -0.17, 29.65], [-7.01, 4.11, 29.69], [-3.53, 2.03, 29.79], [-7.42, -0.63, 32.14], [-8.2, 2.33, 31.99], [-4.92, 3.61, 32.04], [-7.07, 6.21, 31.83], [-2.34, 4.05, 6.69], [-9.42, -4.06, 6.69], [-9.48, -0.01, 6.69], [-0.0, 12.26, 7.43], [-10.62, -2.04, 8.58], [-7.08, -4.09, 8.58], [-10.62, 6.13, 9.73], [-1.2, 2.08, 10.47], [-8.28, -2.08, 10.47], [-1.14, 6.13, 10.47], [-2.34, 4.05, 13.88], [-9.42, -4.05, 13.88], [-9.48, 0.0, 13.88], [0.0, 0.0, 14.62], [-10.62, -2.04, 15.78], [-7.08, -4.09, 15.78], [0.0, 0.0, 16.94], [-1.2, 2.08, 17.68], [-8.28, -2.08, 17.68], [-1.14, 6.13, 17.68], [-2.34, 4.05, 21.09], [-9.42, -4.05, 21.09], [-9.48, 0.0, 21.09], [0.0, 0.0, 21.83], [-10.62, -2.04, 22.99], [-7.08, -4.09, 22.99], [0.0, 0.0, 24.14], [-1.2, 2.08, 24.88], [-8.28, -2.08, 24.88], [-1.14, 6.13, 24.88], [-2.52, 4.31, 28.38], [-9.59, -4.3, 28.05], [-9.32, 0.02, 28.31], [-10.43, 6.13, 29.64], [0.0, 4.01, 29.69], [-7.08, 8.17, 29.37], [-9.91, 6.13, 32.13], [-1.48, 2.45, 32.04], [-8.78, -3.11, 31.83], [-0.94, 5.93, 32.0], [-5.88, -2.08, 6.69], [-2.34, 8.2, 6.69], [-2.4, -0.01, 6.69], [-3.54, 6.13, 7.43], [-3.54, 10.22, 8.58], [-10.62, 2.05, 8.58], [-3.54, 6.13, 9.73], [-4.74, 8.21, 10.47], [-1.2, 10.19, 10.47], [-4.68, 0.0, 10.47], [-5.88, -2.08, 13.88], [-2.34, 8.21, 13.88], [-2.4, 0.0, 13.88], [-3.54, 6.13, 14.62], [-3.54, 10.22, 15.78], [-10.62, 2.04, 15.78], [-3.54, 6.13, 16.94], [-4.74, 8.21, 17.68], [-1.2, 10.19, 17.68], [-4.68, 0.0, 17.68], [-5.88, -2.08, 21.09], [-2.34, 8.21, 21.09], [-2.4, 0.0, 21.09], [-3.54, 6.13, 21.83], [-3.54, 10.22, 22.99], [-10.62, 2.04, 22.99], [-3.54, 6.13, 24.14], [-4.74, 8.21, 24.88], [-1.2, 10.19, 24.88], [-4.68, 0.0, 24.88], [-5.99, -1.82, 28.06], [-2.38, 8.06, 28.31], [-2.07, 0.03, 28.37], [-3.63, 6.29, 29.65], [-3.59, 10.25, 29.69], [-10.6, 2.04, 30.04], [-3.88, 6.72, 32.14], [-5.38, 9.14, 31.84], [-1.46, 10.1, 31.99], [-4.2, 0.04, 32.05], [-6.88, 6.55, 45.26], [-7.07, 8.16, 43.05], [-5.58, 7.52, 41.91], [-6.88, 6.55, 40.75], [-7.07, 8.16, 38.59], [-6.88, 6.56, 36.33], [-5.57, 7.5, 35.15], [-7.06, 8.17, 33.99], [-7.44, -0.87, 45.26], [-7.63, 0.74, 43.05], [-6.14, 0.1, 41.91], [-7.44, -0.87, 40.75], [-7.63, 0.74, 38.59], [-7.42, -0.89, 36.39], [-6.13, 0.09, 35.24], [-7.63, 0.74, 34.13], [-8.56, -3.45, 45.26], [-8.74, -1.84, 43.05], [-7.25, -2.48, 41.91], [-8.56, -3.45, 40.75], [-8.74, -1.84, 38.59], [-8.55, -3.46, 36.33], [-7.24, -2.47, 35.15], [-8.74, -1.79, 34.1], [-9.67, 6.23, 45.26], [-9.86, -4.42, 43.05], [-8.37, 7.2, 41.91], [-9.68, 6.23, 40.75], [-9.86, -4.42, 38.59], [-9.67, 6.26, 36.39], [-8.39, 7.21, 35.15], [-9.93, -4.37, 33.97], [-8.0, 3.97, 45.26], [-8.18, 5.58, 43.05], [-6.7, 4.94, 41.91], [-8.0, 3.97, 40.75], [-8.19, 5.58, 38.59], [-8.0, 3.99, 36.43], [-6.71, 4.93, 35.21], [-8.23, 5.57, 34.1], [-9.12, 1.39, 45.26], [-9.3, 3.0, 43.05], [-7.81, 2.36, 41.91], [-9.12, 1.39, 40.75], [-9.3, 3.0, 38.59], [-9.11, 1.38, 36.46], [-7.83, 2.36, 35.33], [-9.3, 2.98, 34.21], [-10.23, -1.19, 45.26], [-10.42, 0.42, 43.05], [-8.93, -0.22, 41.91], [-10.23, -1.19, 40.75], [-10.42, 0.42, 38.59], [-10.21, -1.2, 36.43], [-8.92, -0.22, 35.28], [-10.44, 0.43, 34.21], [-0.73, 2.36, 45.26], [-0.92, 3.97, 43.05], [-10.05, -2.81, 41.91], [-0.73, 2.36, 40.75], [-0.92, 3.97, 38.59], [-0.7, 2.35, 36.41], [-10.05, -2.79, 35.21], [-0.96, 4.02, 34.13], [-1.85, -0.22, 45.26], [-2.04, 1.39, 43.05], [-0.55, 0.74, 41.91], [-1.85, -0.22, 40.75], [-2.04, 1.39, 38.59], [-1.84, -0.24, 36.45], [-0.55, 0.75, 35.24], [-2.1, 1.36, 34.22], [-2.97, 9.46, 45.26], [-3.15, -1.19, 43.05], [-1.66, 10.42, 41.91], [-2.97, 9.46, 40.75], [-3.16, -1.2, 38.59], [-2.98, 9.44, 36.43], [-1.65, 10.41, 35.32], [-3.09, -1.18, 34.13], [-0.17, 9.78, 45.26], [-0.36, 11.39, 43.05], [-9.49, 4.62, 41.91], [-0.17, 9.78, 40.75], [-0.36, 11.39, 38.59], [-0.16, 9.79, 36.46], [-9.5, 4.62, 35.28], [-0.36, 11.39, 34.13], [-1.29, 7.2, 45.26], [-1.48, 8.81, 43.05], [-10.61, 2.03, 41.91], [-1.29, 7.2, 40.75], [-1.48, 8.81, 38.59], [-1.3, 7.2, 36.46], [-10.61, 2.03, 35.33], [-1.45, 8.82, 34.21], [-2.41, 4.62, 45.26], [-2.6, 6.23, 43.05], [-1.11, 5.58, 41.91], [-2.41, 4.62, 40.75], [-2.6, 6.23, 38.59], [-2.4, 4.63, 36.45], [-1.1, 5.6, 35.32], [-2.6, 6.24, 34.13], [-3.53, 2.03, 45.26], [-3.71, 3.65, 43.05], [-2.22, 3.0, 41.91], [-3.53, 2.03, 40.75], [-3.71, 3.65, 38.59], [-3.53, 2.03, 36.48], [-2.19, 2.99, 35.34], [-3.66, 3.61, 34.22], [-4.64, -0.55, 45.26], [-4.83, 1.06, 43.05], [-3.34, 0.42, 41.91], [-4.64, -0.55, 40.75], [-4.83, 1.06, 38.59], [-4.67, -0.58, 36.41], [-3.37, 0.4, 35.34], [-4.83, 1.13, 34.23], [-5.76, -3.13, 45.26], [-5.95, -1.52, 43.05], [-4.46, -2.16, 41.91], [-5.76, -3.13, 40.75], [-5.95, -1.52, 38.59], [-5.77, -3.13, 36.33], [-4.44, -2.17, 35.21], [-5.87, -1.48, 33.97], [-4.08, 6.87, 45.26], [-4.27, 8.49, 43.05], [-2.78, 7.84, 41.91], [-4.09, 6.88, 40.75], [-4.27, 8.49, 38.59], [-4.11, 6.86, 36.39], [-2.78, 7.83, 35.28], [-4.24, 8.46, 34.1], [-5.2, 4.29, 45.26], [-5.39, 5.91, 43.05], [-3.9, 5.26, 41.91], [-5.2, 4.29, 40.75], [-5.39, 5.9, 38.59], [-5.22, 4.32, 36.41], [-3.91, 5.26, 35.24], [-5.4, 5.82, 33.97], [-6.32, 1.71, 45.26], [-6.51, 3.32, 43.05], [-5.02, 2.68, 41.91], [-6.32, 1.71, 40.75], [-6.51, 3.32, 38.59], [-6.34, 1.71, 36.45], [-5.02, 2.71, 35.34], [-6.53, 3.26, 34.13]], "largest_force_eV_per_A": 0.028}, "notes_on_the_results": {"known_limit": "The crystals have begun to react or mix, which the values include, where atoms have lost at least half of their shortest bonds to their own crystal and are bonded to the other: 3 Si of InSiTe₃ (from Te to V) and 3 Te of InSiTe₃ (from Si to V). Against measurements of liquid metals on crystals with a gap, this method's works of separation did worse than predicting no change. They are those of ideal, clean faces, and can be many times the measured ones, above all on diamond, SiC and nitrides.", "warnings": ["The Fermi level has reached r²SCAN's own conduction band, whose carriers hold it back, so the barriers are less sure. The edges are read just behind the relaxed atoms.", "A negative barrier's size isn't reliable, since the edges were corrected after the charge had settled, and the k-mesh misses the band's extremum. It means that there is little or no barrier, and that the other is about the gap."]}, "run_times": ["structure search with the learned potential PET-MAD and D3 (272 atoms): 544 s on 16 vCPUs (AMD EPYC).", "r²SCAN+rVV10 potentials and edges of a bulk crystal in our DFT code (10 atoms): 5 s on 16 vCPUs (AMD EPYC).", "HSE06 band edges of a bulk crystal in our DFT code (10 atoms): 15 s on 16 vCPUs (AMD EPYC).", "r²SCAN+rVV10 relaxation of a slab in our DFT code, 3 runs (120 to 272 atoms): 148 to 2,529 s each on 16 vCPUs (AMD EPYC).", "r²SCAN+rVV10 single point of a slab in our DFT code, 3 runs (120 to 272 atoms): 62 to 331 s each on 16 vCPUs (AMD EPYC)."]}